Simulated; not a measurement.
{"series": "Ordered monolayers: R–NH₂ → RNH₂*; bare AlN(10-10); 4.32 molecules per nm²", "what_changes": "the tail", "about": "These values are gathered from the members' own records, and the series may have further members that aren't given here. A pair of members is compared in the methods that have both. The methods disagree on it if two put it in opposite orders, each by more than any stated margin, and it's otherwise too close to tell if one is within that margin. Signs are counted likewise. A percentage is null where the mean size is within the margin. Agreement between methods doesn't show that they're right.", "quantities": [{"quantity": "the energy of the equation, per molecule, in eV", "members": [{"member": "R = butyl", "note": "Protons moved as it relaxed. In each cell the molecules have given 2 to the face, where by the equation they give none. The values are of the relaxed structure.", "rev-vdW-DF2": -2.69, "r²SCAN+rVV10": -2.85, "optB88-vdW": -2.89, "BEEF-vdW": -2.46}, {"member": "R = phenyl", "note": "Protons moved as it relaxed. In each cell the molecules have given 2 to the face, where by the equation they give none. The values are of the relaxed structure.", "rev-vdW-DF2": -2.86, "r²SCAN+rVV10": -3.09, "optB88-vdW": -3.05, "BEEF-vdW": -2.45}, {"member": "R = octyl", "note": "Protons moved as it relaxed. In each cell the molecules have given 2 to the face, where by the equation they give none. The values are of the relaxed structure.", "rev-vdW-DF2": -3.01, "r²SCAN+rVV10": -3.17, "optB88-vdW": -3.34, "BEEF-vdW": -2.7}, {"member": "R = dodecyl", "note": "Protons moved as it relaxed. In each cell the molecules have given 2 to the face, where by the equation they give none. The values are of the relaxed structure.", "rev-vdW-DF2": -3.29, "r²SCAN+rVV10": -3.46, "optB88-vdW": -3.77, "BEEF-vdW": -2.86}, {"member": "R = octadecyl", "note": "Protons moved as it relaxed. In each cell the molecules have given 2 to the face, where by the equation they give none. The values are of the relaxed structure.", "rev-vdW-DF2": -3.85, "r²SCAN+rVV10": -4.05, "optB88-vdW": -4.55, "BEEF-vdW": -3.22}], "agreement": {"margin": 0.1, "r²SCAN+rVV10 against rev-vdW-DF2": {"on_each_member's_sign": {"agree": 5, "disagree": 0}, "on_each_pair's_order": {"agree": 9, "disagree": 0, "too_close_to_tell": 1}, "mean_difference": -0.184, "mean_absolute_difference_as_percent_of_the_mean_size": 5.9, "mean_absolute_difference_in_changes_between_members_as_percent_of_their_mean_size": 6.5}, "optB88-vdW against rev-vdW-DF2": {"on_each_member's_sign": {"agree": 5, "disagree": 0}, "on_each_pair's_order": {"agree": 10, "disagree": 0}, "mean_difference": -0.38, "mean_absolute_difference_as_percent_of_the_mean_size": 12.1, "mean_absolute_difference_in_changes_between_members_as_percent_of_their_mean_size": 47.3}, "BEEF-vdW against rev-vdW-DF2": {"on_each_member's_sign": {"agree": 5, "disagree": 0}, "on_each_pair's_order": {"agree": 9, "disagree": 0, "too_close_to_tell": 1}, "mean_difference": 0.402, "mean_absolute_difference_as_percent_of_the_mean_size": 12.8, "mean_absolute_difference_in_changes_between_members_as_percent_of_their_mean_size": 33.5}}}, {"quantity": "the change of work function, in eV"}]}